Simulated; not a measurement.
{"formula": "CrAt3", "space_group": "R-3", "property": "magnetic ground state among collinear orders", "method": {"name": "r²SCAN+rVV10", "program": "dft", "known_error": "On insulators without a U in our tests, it told rightly whether a magnet has a net moment or is an antiferromagnet in 124 of 135, missed measured ordered moments by 0.4 μB on average, and gave an order to 9 of 22 that really have none."}, "notes": ["The moments are spins alone, and a site's is that within a sphere whose radius is about 0.4 of its atom's shortest bond.", "The values with spin–orbit coupling rest on a further run, with no atom moved and the spins started along c. All the others leave it out.", "Nearly all the compounds of At from which the hull is built are copies of like elements' compounds, so a missing competing phase is likelier than usual.", "Spin–orbit coupling, left out unless a result names it, is strong in At. In our r²SCAN tests it raised four astatides' formation energies by 0.2 eV per At atom, lowered KAtF₄'s by as much, and narrowed the astatides' gaps by up to 0.9 eV.", "Without a U, the gap in r²SCAN+rVV10 of a compound with moments on an open d shell can be several times too narrow.", "With spin–orbit coupling a gap in r²SCAN+rVV10 is usually too narrow, so it needn't be nearer the real one than the gap without."], "caution": "Some of these results are doubtful; see the notes after them.", "values": {"magnetic_order": "ferromagnetic", "kind_of_order_is_decided_in_this_method": true, "net_moment_μB_per_formula_unit": 3.0, "magnetisation_T": 0.24, "site_moments_μB": {"Cr": 3.23, "At": -0.1}, "with_spin_orbit": {"sizes_of_spin_moments_μB": {"Cr": 3.35}, "net_spin_moment_μB_per_formula_unit": 3.17}, "without_it_on_the_same_k_points": {"sizes_of_spin_moments_μB": {"Cr": 3.23}, "net_spin_moment_μB_per_formula_unit": 3.0}, "list_of_orders": [{"order": "parallel spins", "energy_meV_per_magnetic_atom": 0}, {"order": "spins opposed in none of the Cr–Cr pairs at 4.11 Å and half at 6.75 Å", "energy_meV_per_magnetic_atom": 4.5}, {"order": "spins opposed in none of the Cr–Cr pairs at 4.11 Å and all at 6.75 Å", "energy_meV_per_magnetic_atom": 8.8}, {"order": "spins opposed in 1/3 of the Cr–Cr pairs at 4.11 Å and none at 6.75 Å", "energy_meV_per_magnetic_atom": 17.5}, {"order": "spins opposed in all of the Cr–Cr pairs at 4.11 Å and all at 6.75 Å", "energy_meV_per_magnetic_atom": 32}]}, "structure": {"cell": {"a": 7.114, "c": 20.324}, "sites": [["Cr", "6c", 0, 0, 0.1661], ["At", "18f", 0.0018, 0.3504, 0.4198]], "relaxed_in": "r²SCAN+rVV10", "starting_structure": "a guess, made by putting other elements into another crystal's structure, with its cell estimated from like compounds, by learned potentials and a fit to DFT's volumes"}, "ground_state": {"method": "r²SCAN+rVV10", "program": "dft", "energy_above_hull_meV_per_atom": 0}, "notes_on_the_results": {"notes": ["By their coarse meshes of k-points, the list's energies can be several meV off.", "This is the lowest state found from nine collinear starts. The list's distances and energies, per Cr, are from rougher runs with fewer k-points, on the structure relaxed from parallel spins. With the two compared states relaxed and with the full k-points, the best other state of short period (spins opposed in none of the pairs at 4.11 Å and all at 6.75 Å) lies 8.8 meV per Cr higher. An order that turns over less often, as with two layers up and two down, or unevenly, as with one spin in four, lies closer to parallel spins, at +4.4 meV per Cr with the full k-points, but isn't counted as the best other state. The list leaves out further states, from +18.8 up."]}}